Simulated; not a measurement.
{"reaction": "Zr(N(CH3)2)4 + C6H5OH → Zr(OC6H5)(N(CH3)2)3 + HN(CH3)2", "site": "C6H5OH stands for a phenolic hydroxyl. The surface is an oxidised carbon mask, or a resist.", "what": "Exchange. It breaks Zr–N and H–O, and makes Zr–O and H–N.", "about": "In area-selective deposition, unwanted growth often starts at a few sites or flaws of the surface that should stay bare. This is one first reaction at such a site, of a precursor, a fragment of one, an inhibitor, a co-reactant or a by-product. The second reactant is a small molecule that stands for one site of a surface, and its other groups only cap the bonds that would go on into the solid. It's free in the gas, so it lacks the solid's stiffness, crowding and neighbouring sites, and a cap that bends round and binds can set a value or a trend. Each molecule is taken as a monomer, though some dimerise, as many of Al's do. The entropies and rates are those of two free molecules, so they don't give a chance of sticking to a surface. The reaction was listed by rule, so the same pair may react faster in another way, and its molecules may never have been made. A complex may be held by a cap, and needn't be the lowest. Formulas show which atoms were joined at the start, and no multiple bonds.", "method": {"program": "PySCF 2.15.1, in Gaussian basis sets with density fitting. Elements beyond Kr have scalar-relativistic core potentials, and lighter ones no relativity.", "search": "The learned potential OrbMol-v2 searched each molecule's shapes, conformers and spins. It sought the path from random guesses with the bonds half made, and by drawing the free molecules together, and followed each saddle down on both sides. Isomers of one complex are taken to interconvert freely.", "structures": "The lowest few forms of each molecule and the lowest path's saddles were relaxed in ωB97X-D3(BJ), in def2-TZVP with def2-SVP on C and H. So were that path's intermediates, and the reactants' complex and the deepest one where the potential binds them by over 34 kJ/mol, in one whole spin. That functional also gave the harmonic vibrations (by finite differences), the dipoles, the Mayer bond orders and the Hirshfeld charges, whose free atoms are spherical, spin-restricted Hartree–Fock ones.", "energies": "Single points on those structures in def2-TZVPD, with no counterpoise correction. ωB97M-V is the main method, and each molecule has the spin that is lowest in it. Open shells are unrestricted, and so is a singlet saddle, pair's complex or molecule with a partly filled d shell, where ωB97X-D3(BJ) finds that lower. Those states were tested for stability only in that functional, from which the others start. The d⁰ molecules of Cr, Ru and Os were tested too, unless a doubt says otherwise, but are taken as open shells only where all four functionals prefer that by 8 kJ/mol or more, since exact exchange favours it. Other singlet molecules are restricted and untested. r²SCAN has no exact exchange, and usually puts barriers too low. Spin–orbit coupling is left out, but for the levels of free O, OH and halogen atoms, which are from separate first-order PBE0 runs in our DFT code.", "thermal_terms": "Ideal gases at 1 bar, of rigid rotors with unscaled harmonic vibrations, each in one conformer. The entropy of modes under about 100 cm⁻¹ is damped by Grimme's formula. All the methods share these terms."}, "known_errors": ["Against measurements on small molecules, ωB97M-V missed three of our five marks. Its reaction enthalpies are off by 7 kJ/mol on average (8%) in 27 cases with no transition metal, which passed, and by 20 (24%) in 14 with one, which missed. Its 16 rates of abstraction are off threefold on average, which passed. Its 12 other rates are off twentyfold, and their changes between like cases by 106%, which missed. The worst are its only two of transition metals: Ti(NMe2)4 with NH3 is ten million times too slow, for no known reason, and Fe(CO)4 with H2, which changes spin, 20,000 times too fast. Its 20 activation energies are off by 7 kJ/mol (42%), which missed. In that order CCSD(T), which lacks that Ti case, is off by 6%, 16%, elevenfold, eightfold and 21%. Four more cases have no calculated rate. Nearly all the rates are of silanes and germanes, and none is of Mo, W, Ru, Rh or Ir, nor of an exchange between centres, a silylation, an addition to an oxo or a transfer of O.", "In 47 random cases with a rate, most of them small, a separate search from other random starts gave one over ten times higher in 1 (2%), by 300,000 times, and over ten times lower in 2.", "DFT refines only the potential's lowest saddle for a stage, unless that fails. ", "No site's model was checked against a measurement on a surface. So a small difference between two sites may be chance."], "molecules": {"Zr(N(CH3)2)4": {"spin": "singlet", "reacting_bonds": ["Zr–N 2.05 Å, order 0.90"], "charges_e": ["Zr +0.67"], "dipole_D": 0.02, "symmetry_number": 2}, "C6H5OH": {"spin": "singlet", "reacting_bonds": ["H–O 0.96 Å, order 0.96"], "dipole_D": 1.35, "symmetry_number": 1}, "Zr(OC6H5)(N(CH3)2)3": {"spin": "singlet", "reacting_bonds": ["Zr–O 2.00 Å, order 0.77"], "charges_e": ["Zr +0.70"], "dipole_D": 1.96, "symmetry_number": 1}, "HN(CH3)2": {"spin": "singlet", "reacting_bonds": ["H–N 1.01 Å, order 0.98"], "dipole_D": 1.07, "symmetry_number": 1}}, "reaction_enthalpy_at_298_K_kJ_mol": {"ωB97M-V": -81.4, "PW6B95-D3(BJ)": -82.1, "PBE0-D3(BJ)": -78.3, "r²SCAN-D4": -81.7, "range": "3.8 kJ/mol, 5% of their mean size", "signs": "agree"}, "of_which_zero_point_kJ_mol": 3.9, "reaction_entropy_at_298_K_J_mol_K": -4.7, "ωB97M-V_reaction_free_energy_at_1_bar_kJ_mol": {"100 °C": -79.5, "200 °C": -78.6, "300 °C": -77.5, "400 °C": -76.4}, "paths": [{"whole_spin": "singlet", "tries": 296, "path": "The lowest found, which DFT didn't confirm whole, so it has no rate. A lower one may exist.", "stages": [{"no_saddle_in_DFT": "The potential has one between the reactants' complex and the products' complex. Its run crashed, or ran out of time or memory."}], "lowest_complexes_found": [{"what": "the products' complex", "enthalpy_over_the_free_reactants_at_298_K_kJ_mol": {"ωB97M-V": -154.8, "PW6B95-D3(BJ)": -148.9, "PBE0-D3(BJ)": -145.2, "r²SCAN-D4": -146.5, "range": "9.6 kJ/mol, 6% of their mean size", "signs": "agree"}, "entropy_at_298_K_J_mol_K": -195.0, "parting": ["Zr–N 2.51 Å, order 0.27", "H–O 2.80 Å, order 0.00"], "forming": ["Zr–O 2.02 Å, order 0.75", "H–N 1.02 Å, order 0.94"], "charge_on_the_first_reactants_atoms_e": 0.19}, {"what": "the reactants' complex", "enthalpy_over_the_free_reactants_at_298_K_kJ_mol": {"ωB97M-V": -45.1, "PW6B95-D3(BJ)": -43.4, "PBE0-D3(BJ)": -46.2, "r²SCAN-D4": -46.0, "range": "2.8 kJ/mol, 6% of their mean size", "signs": "agree"}, "entropy_at_298_K_J_mol_K": -188.8, "parting": ["Zr–N 2.12 Å, order 0.68", "H–O 1.00 Å, order 0.87"], "forming": ["Zr–O 3.48 Å, order 0.09", "H–N 1.79 Å, order 0.08"], "charge_on_the_first_reactants_atoms_e": 0.06}]}], "run_times": ["search over shapes, conformers and spins, with the learned potential OrbMol-v2, 2 runs (37 to 40 atoms): 177 to 248 s each on 16 vCPUs (AMD EPYC).", "ωB97X-D3(BJ) relaxations and vibrations, and single points in four functionals, in PySCF (37 atoms): 5,723 s on 16 vCPUs (AMD EPYC).", "search over shapes, conformers and spins, with the learned potential OrbMol-v2, 2 runs (10 to 13 atoms): 25 to 37 s each on 4 vCPUs (AMD EPYC).", "ωB97X-D3(BJ) relaxations and vibrations, and single points in four functionals, in PySCF, 2 runs (10 to 13 atoms): 95 to 454 s each on 4 vCPUs (AMD EPYC, Intel Xeon).", "ωB97X-D3(BJ) relaxations and vibrations, and single points in four functionals, in PySCF (40 atoms): 6,859 s on 32 vCPUs (Intel Xeon).", "search for a reaction's path, with the learned potential OrbMol-v2 (50 atoms): 7,120 s on 16 vCPUs (AMD EPYC).", "a saddle search in PySCF, with no result as it passed its time limit: 60,004 s on 32 vCPUs (AMD EPYC).", "a saddle search in PySCF, with no result as it passed its time limit: 60,004 s on 60 vCPUs (AMD EPYC).", "ωB97X-D3(BJ) relaxation of a complex, its vibrations, and single points in four functionals, in PySCF, 2 runs (50 atoms): 18,094 to 18,295 s each on 32 vCPUs (AMD EPYC, Intel Xeon).", "search for a reaction's path, with the learned potential OrbMol-v2 (50 atoms): 4,153 s on 32 vCPUs (AMD EPYC)."]}